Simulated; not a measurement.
{"formula": "Sr3Ni2Ir7", "space_group": "R-3m", "property": "Bader charges", "method": {"name": "r²SCAN, with Bader's analysis of the density", "program": "our DFT code", "known_error": "In our tests on over 100 crystals, our DFT code's and VASP's mean charges of an element differed by 0.01 e in the median, and by about 0.3 e at most, in perchlorates, where our DFT code's match a calculation with all the electrons."}, "notes": ["Sites are numbered by element in the order of the structure's list, and are given only where an element's atoms differ by 0.05 e or more.", "A Bader charge is not an oxidation state: in a salt it's usually smaller, and in an alloy it also counts how the atoms share the space.", "Our own script averages the atoms' charges, and gives any maximum of the density on a bond between two like atoms of a non-metal or metalloid to those atoms.", "Electrons between the atoms, as in an electride, count as an atom's unless the density has a maximum there.", "The values leave out spin–orbit coupling."], "values": {"mean_charges_e": {"Sr": 1.35, "Ni": 0.14, "Ir": -0.62}, "charges_of_unlike_sites_e": {"Sr1": 1.4, "Sr2": 1.33, "Ir1": -0.67, "Ir2": -0.61}, "mean_basin_volumes_Å3": {"Sr": 15.9, "Ni": 11.6, "Ir": 20.1}}, "structure": {"cell": {"a": 5.361, "c": 25.512}, "sites": [["Sr", "3a", 0, 0, 0], ["Sr", "6c", 0, 0, 0.1412], ["Ni", "6c", 0, 0, 0.3325], ["Ir", "3b", 0, 0, 0.5], ["Ir", "18h", 0.1654, 0.8346, 0.4106]], "relaxed_in": "r²SCAN", "starting_structure": "a guess, made by putting other elements into another crystal's structure, and relaxing or resizing it with learned potentials"}, "ground_state": {"method": "r²SCAN", "program": "our DFT code", "energy_above_hull_meV_per_atom": 39, "magnetic_order": "none"}, "run_times": {"this_property": ["Our DFT code, r²SCAN single point with Bader charges (12 atoms, 500 k-points): 38 s on 4 vCPUs (AMD EPYC)."]}}